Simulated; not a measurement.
{"material": "Fm-3m CdO(100) on Amm2 KNbO₃(010)", "family": "junctions of semiconductors and insulators", "design": {"substrate": "KNbO3", "film": "CdO", "fit": 1}, "method": "One abrupt interface between two stoichiometric slabs in vacuum, at 0 K, with the film strained to the substrate. Indices are on the axes of each space group's standard setting. Each crystal was relaxed beforehand in r²SCAN+rVV10 in VASP. The learned potential PET-MAD ranked its faces and endings, and with D3 chose the arrangement, and but for magnetic metals and some other magnets set the film's thinning and inner displacements and each slab's far face, which DFT holds as they are. r²SCAN+rVV10 in our DFT code (PAW, 480 eV, dipole correction) relaxed up to 6 Å on each side of the interface, and the same atoms of each slab alone, for up to three pairs of endings. The values are those of the pair with the highest work of separation less the cost of its two cuts, which is the potential's less what the bare slabs gain in DFT. Band edges are those of the unstrained bulk crystals in HSE06, plus any spin–orbit shift from r²SCAN in VASP, lined up by the atoms' potentials in each slab's middle, and followed to the interface along any field there.", "check_against_measurements": {"summary": "The valence offsets were compared with published measurements on 103 pairs, whatever face was measured, and the conduction offsets on 40, many of them derived from measured gaps. They were 0.91 and 0.93 eV off (root mean square). Half of the valence offsets were within 0.38 eV, but 19 missed by over 1 eV, and the worst by 3.9 eV. Sorted afterwards, those with a face that is said to be made neutral by a partly filled plane, or with a warning of a field, did no better than predicting no change, and those with a gap of over 6 eV were about 1.2 eV off. The work and the dipole are unchecked. About a fifth of the library was added after this comparison: most of its magnets, ordered alloys and semimetals, every crystal of over 24 atoms, and those with Pr, Nd or a noble gas.", "properties": {"valence offset": {"bar": "missed, with a mean error in a change of 0.92 eV, against a bar of 0.35 and 1.76 for predicting no change", "least_change_taken_as_resolved": "0.95 eV"}, "conduction offset": {"bar": "missed, with a mean error in a change of 0.70 eV, against a bar of 0.35 and 1.42 for predicting no change", "least_change_taken_as_resolved": "0.95 eV"}}}, "known_limit": "Our DFT code often warns that a k-mesh, which is shifted off Γ, lacks the crystal's symmetry. For 107 bulk crystals with that warning, the HSE06 gaps were within 0.1 eV of VASP's. Its effect on the slabs is untested.", "warnings": ["Nothing tests how far the two crystals would react in time, or whether this interface could be grown. Other faces, endings or oxygen contents can give very different values."], "caution": "Some of these results are doubtful; see the notes after them.", "substrate": {"formula": "KNbO3", "space_group": "Amm2", "lattice_lengths_A": [3.965, 5.683, 5.701], "face": "(010)", "cells_in_the_ending": 1, "outer_planes_before_relaxing": "O, KNbO at 1.4 Å, O₂ at 2.8 Å (the cut goes through a plane of O₂, and leaves it partly filled, with O)", "on_the_relaxed_bare_face": "each element's outermost atom lies at a depth of 0.0 Å for O, 0.9 Å for K and 1.4 Å for Nb", "hse06_gap_eV": 3.29, "r2scan_rvv10_gap_without_spin_orbit_coupling_eV": 2.38, "spin_orbit_coupling_included": true, "bare_ionisation_energy_eV": 7.57, "bare_electron_affinity_eV": 4.28}, "film": {"formula": "CdO", "space_group": "Fm-3m", "lattice_lengths_A": [4.706, 4.706, 4.706], "face": "(100)", "cells_in_the_ending": 1, "outer_planes_before_relaxing": "CdO, CdO at 2.4 Å", "on_the_relaxed_bare_face": "each element's outermost atom lies at a depth of 0.0 Å for O and 0.0 Å for Cd", "note": "The lattice lengths are the unstrained crystal's, and the bare levels the strained film's.", "hse06_gap_eV": 0.88, "r2scan_rvv10_gap_without_spin_orbit_coupling_eV": 0.06, "spin_orbit_coupling_included": true, "bare_ionisation_energy_eV": 5.74, "bare_electron_affinity_eV": 4.86}, "fit": "6 cells of CdO(100) on 3 of KNbO₃(010), with [011] along [10-1], in 67.8 Å² and 225 atoms; the film is strained by +4.5% and −2.2% in the plane and −0.9% along its normal", "values": {"valence_offset_eV": 0.6, "conduction_offset_eV": -1.81, "work_of_separation_J_per_m2": 0.93, "shortest_distance_across_A": 1.95, "interface_dipole_eV": -1.24, "alignment": "straddling (type I), with the lower conduction edge in CdO and the higher valence edge in CdO"}, "standard_errors": {}, "definitions": {"valence_offset_eV": "The film's valence edge less the substrate's.", "conduction_offset_eV": "The film's conduction edge less the substrate's.", "work_of_separation_J_per_m2": "The energy to part the interface into two relaxed slabs, with the film still strained.", "shortest_distance_across_A": "The shortest distance between an atom of the substrate and one of the film.", "interface_dipole_eV": "How far joining raises the film's levels against the substrate's, from where a common vacuum level puts them."}, "search": ["the learned potential PET-MAD, with D3's dispersion, relaxed 32 placings, and has a work of separation of 0.86 J/m² for this one", "KNbO₃ ends, before relaxing and in one cell of its face, in O, KNbO at 1.4 Å, O₂ at 2.8 Å (the cut goes through a plane of O₂, and leaves it partly filled, with O)", "CdO ends, before relaxing and in one cell of its face, in CdO, CdO at 2.4 Å"], "other_endings": [], "bonding": "shortest distance across 1.95 Å (O–Nb, the film's atom first); contacts within 1.17 times their covalent radii and 0.7 Å of both atoms' shortest: O–Nb 1.5 per nm² at 1.95 Å, Cd–O 4.4 per nm² at 2.16–2.23 Å, O–K 1.5 per nm² at 3.09 Å, Cd–K 2.9 per nm² at 3.28–3.60 Å", "structure": {"cell_A": [[3.965, 5.701, 0.0], [-7.931, 5.701, 0.0], [0.0, 0.0, 56.0]], "symbols": "O K Nb O O O K Nb O O O K Nb O O O K Nb O O O K Nb O O O K Nb O O O K Nb O O O K Nb O O O K Nb O O O K Nb O O O K Nb O O O K Nb O O O K Nb O O O K Nb O O O K Nb O O O K Nb O O O K Nb O O O K Nb O O O K Nb O O O K Nb O O O K Nb O O Cd O Cd O Cd O Cd O Cd O Cd O Cd O Cd O Cd O Cd O Cd O Cd O Cd O Cd O Cd O Cd O Cd O Cd O Cd O Cd O Cd O Cd O Cd O Cd O Cd O Cd O Cd O Cd O Cd O Cd O Cd O Cd O Cd O Cd O Cd O Cd O Cd O Cd O Cd O Cd O Cd O Cd O Cd O Cd O Cd O Cd O Cd O Cd O Cd O Cd O Cd O Cd O Cd O Cd O Cd O Cd O Cd O Cd O Cd O Cd O", "substrate_atoms": 105, "positions_from_the_learned_potential_A": [[-1.98, 7.27, 6.78], [0.0, 0.03, 7.74], [-1.98, 8.4, 8.13], [-3.97, 8.81, 8.03], [-1.98, 7.27, 9.57], [-5.95, 4.51, 9.36], [-3.96, 8.56, 10.93], [-5.93, 5.6, 10.88], [-3.97, 5.79, 10.9], [-5.95, 4.35, 12.3], [-1.98, 7.21, 12.32], [-3.97, 11.39, 13.73], [-1.98, 8.46, 13.73], [-3.97, 8.64, 13.73], [-1.98, 7.21, 15.14], [-5.95, 4.35, 15.16], [-3.97, 8.53, 16.57], [-5.95, 5.61, 16.57], [-3.97, 5.79, 16.57], [-5.95, 4.35, 17.98], [-1.98, 7.21, 18.0], [-3.97, 11.39, 19.41], [-1.98, 8.46, 19.41], [-3.97, 8.64, 19.41], [-1.98, 7.2, 20.79], [-5.95, 4.33, 20.89], [-4.01, 8.59, 22.17], [-6.01, 5.61, 22.25], [-3.96, 5.76, 22.23], [-5.93, 4.51, 23.79], [-2.12, 7.26, 23.55], [-0.04, 0.06, 25.3], [-2.05, 8.44, 24.92], [-3.95, 8.86, 25.23], [-1.89, 7.3, 26.31], [-5.95, 7.27, 6.78], [0.0, 5.73, 7.74], [-5.95, 8.4, 8.13], [-0.0, 3.1, 8.03], [-5.95, 7.27, 9.57], [1.98, 4.51, 9.36], [0.0, 2.86, 10.93], [2.0, 5.6, 10.88], [-0.0, 0.09, 10.9], [1.98, 4.35, 12.3], [-5.95, 7.21, 12.32], [0.0, 5.68, 13.73], [-5.95, 8.46, 13.73], [0.0, 2.94, 13.73], [-5.95, 7.21, 15.14], [1.98, 4.35, 15.16], [0.0, 2.83, 16.57], [1.98, 5.61, 16.57], [-0.0, 0.09, 16.57], [1.98, 4.35, 17.98], [-5.95, 7.21, 18.0], [0.0, 5.68, 19.41], [-5.95, 8.46, 19.41], [0.0, 2.94, 19.41], [-5.94, 7.18, 20.79], [1.98, 4.36, 20.92], [-0.03, 2.86, 22.27], [1.9, 5.65, 22.37], [0.03, 0.07, 22.27], [1.95, 4.44, 23.81], [-5.9, 7.32, 23.53], [-0.21, 5.53, 25.38], [-5.94, 8.34, 25.04], [0.1, 2.87, 25.3], [-5.75, 6.97, 26.2], [-1.98, 1.57, 6.78], [-3.96, 5.73, 7.74], [-1.98, 2.7, 8.13], [-3.97, 3.1, 8.03], [-1.98, 1.57, 9.57], [-1.98, 4.51, 9.36], [-3.96, 2.86, 10.93], [-1.97, 5.6, 10.88], [-0.0, 5.79, 10.9], [-1.98, 4.35, 12.3], [-1.98, 1.5, 12.32], [-3.97, 5.68, 13.73], [-1.98, 2.76, 13.73], [-3.97, 2.94, 13.73], [-1.98, 1.5, 15.14], [-1.98, 4.35, 15.16], [0.0, 8.53, 16.57], [-1.98, 5.61, 16.57], [0.0, 5.79, 16.57], [-1.98, 4.35, 17.98], [-1.98, 1.5, 18.0], [-3.97, 5.68, 19.41], [-1.98, 2.76, 19.41], [-3.97, 2.94, 19.41], [-1.98, 1.51, 20.8], [-1.97, 4.34, 20.83], [0.01, 8.53, 22.23], [-2.04, 5.55, 22.26], [-0.02, 5.83, 22.28], [-1.95, 4.39, 23.69], [-1.9, 1.54, 23.61], [-3.84, 5.6, 25.23], [-2.13, 2.65, 25.26], [-4.01, 2.98, 24.97], [1.75, 6.88, 26.31], [-0.63, 5.43, 49.21], [-2.95, 4.96, 49.22], [-2.95, 4.96, 46.91], [-0.63, 5.43, 46.9], [-0.63, 5.43, 44.6], [-2.95, 4.96, 44.6], [-2.95, 4.96, 42.27], [-0.63, 5.43, 42.27], [-0.63, 5.43, 39.94], [-2.95, 4.96, 39.94], [-2.95, 4.96, 37.61], [-0.63, 5.43, 37.61], [-0.63, 5.43, 35.28], [-2.95, 4.96, 35.28], [-2.95, 4.96, 32.94], [-0.63, 5.43, 32.94], [-0.6, 5.43, 30.64], [-2.94, 4.84, 30.56], [-2.86, 5.12, 28.32], [-0.45, 5.56, 28.42], [2.01, 3.53, 49.21], [-0.3, 3.06, 49.22], [-0.3, 3.06, 46.91], [2.01, 3.53, 46.9], [2.01, 3.53, 44.6], [-0.3, 3.06, 44.6], [-0.3, 3.06, 42.27], [2.01, 3.53, 42.27], [2.01, 3.53, 39.94], [-0.3, 3.06, 39.94], [-0.3, 3.06, 37.61], [2.01, 3.53, 37.61], [2.01, 3.53, 35.28], [-0.3, 3.06, 35.28], [-0.3, 3.06, 32.94], [2.01, 3.53, 32.94], [2.0, 3.52, 30.6], [-0.33, 3.09, 30.52], [-0.17, 3.16, 28.12], [2.09, 3.6, 28.22], [-3.28, 7.33, 49.21], [-5.59, 6.86, 49.22], [-5.59, 6.86, 46.91], [-3.28, 7.33, 46.9], [-3.28, 7.33, 44.6], [-5.59, 6.86, 44.6], [-5.59, 6.86, 42.27], [-3.28, 7.33, 42.27], [-3.28, 7.33, 39.94], [-5.59, 6.86, 39.94], [-5.59, 6.86, 37.61], [-3.28, 7.33, 37.61], [-3.28, 7.33, 35.28], [-5.59, 6.86, 35.28], [-5.59, 6.86, 32.94], [-3.28, 7.33, 32.94], [-3.3, 7.33, 30.72], [-5.63, 6.84, 30.66], [-5.64, 6.77, 28.37], [-3.42, 7.25, 28.56], [-2.61, 2.58, 49.21], [-0.96, 7.81, 49.22], [-0.96, 7.81, 46.91], [-2.62, 2.58, 46.9], [-2.62, 2.58, 44.6], [-0.96, 7.81, 44.6], [-0.96, 7.81, 42.27], [-2.62, 2.58, 42.27], [-2.62, 2.58, 39.94], [-0.96, 7.81, 39.94], [-0.96, 7.81, 37.61], [-2.62, 2.58, 37.61], [-2.62, 2.58, 35.28], [-0.96, 7.81, 35.28], [-0.96, 7.81, 32.94], [-2.62, 2.58, 32.94], [-2.58, 2.57, 30.69], [-0.89, 7.83, 30.62], [-1.11, 7.74, 28.34], [-2.02, 3.89, 26.73], [0.03, 0.68, 49.21], [1.68, 5.91, 49.22], [1.68, 5.91, 46.91], [0.03, 0.68, 46.9], [0.03, 0.68, 44.6], [1.68, 5.91, 44.6], [1.68, 5.91, 42.27], [0.03, 0.68, 42.27], [0.03, 0.68, 39.94], [1.68, 5.91, 39.94], [1.68, 5.91, 37.61], [0.03, 0.68, 37.61], [0.03, 0.68, 35.28], [1.68, 5.91, 35.28], [1.68, 5.91, 32.94], [0.03, 0.68, 32.94], [0.03, 0.7, 30.62], [1.71, 5.98, 30.63], [1.78, 5.85, 28.31], [-0.02, 0.82, 28.34], [-5.26, 4.48, 49.21], [-3.61, 9.71, 49.22], [-3.61, 9.71, 46.91], [-5.26, 4.48, 46.9], [-5.26, 4.48, 44.6], [-3.61, 9.71, 44.6], [-3.61, 9.71, 42.27], [-5.26, 4.48, 42.27], [-5.26, 4.48, 39.94], [-3.61, 9.71, 39.94], [-3.61, 9.71, 37.61], [-5.26, 4.48, 37.61], [-5.26, 4.48, 35.28], [-3.61, 9.71, 35.28], [-3.61, 9.71, 32.94], [-5.26, 4.48, 32.94], [-5.27, 4.46, 30.6], [-3.64, 9.71, 30.64], [-3.61, 9.59, 28.32], [-5.33, 4.31, 28.27]], "relaxed_positions_A": [[-1.98, 7.27, 6.78], [0.0, 0.03, 7.74], [-1.98, 8.4, 8.13], [-3.97, 8.81, 8.03], [-1.98, 7.27, 9.57], [-5.95, 4.51, 9.36], [-3.96, 8.56, 10.93], [-5.93, 5.6, 10.88], [-3.97, 5.79, 10.9], [-5.95, 4.35, 12.3], [-1.98, 7.21, 12.32], [-3.97, 11.39, 13.73], [-1.98, 8.46, 13.73], [-3.97, 8.64, 13.73], [-1.98, 7.21, 15.14], [-5.95, 4.35, 15.16], [-3.97, 8.53, 16.57], [-5.95, 5.61, 16.57], [-3.97, 5.79, 16.57], [-5.95, 4.35, 17.98], [-1.98, 7.21, 18.0], [-3.97, 11.39, 19.41], [-1.98, 8.46, 19.41], [-3.97, 8.64, 19.41], [-1.99, 7.2, 20.8], [-5.95, 4.32, 20.89], [-4.0, 8.59, 22.16], [-5.94, 5.63, 22.24], [-3.97, 5.76, 22.24], [-5.94, 4.52, 23.8], [-2.13, 7.27, 23.56], [-0.02, 0.09, 25.27], [-2.05, 8.47, 24.92], [-3.95, 8.9, 25.27], [-1.89, 7.33, 26.32], [-5.95, 7.27, 6.78], [0.0, 5.73, 7.74], [-5.95, 8.4, 8.13], [-0.0, 3.1, 8.03], [-5.95, 7.27, 9.57], [1.98, 4.51, 9.36], [0.0, 2.86, 10.93], [2.0, 5.6, 10.88], [-0.0, 0.09, 10.9], [1.98, 4.35, 12.3], [-5.95, 7.21, 12.32], [0.0, 5.68, 13.73], [-5.95, 8.46, 13.73], [0.0, 2.94, 13.73], [-5.95, 7.21, 15.14], [1.98, 4.35, 15.16], [0.0, 2.83, 16.57], [1.98, 5.61, 16.57], [0.0, 0.09, 16.57], [1.98, 4.35, 17.98], [-5.95, 7.21, 18.0], [0.0, 5.68, 19.41], [-5.95, 8.46, 19.41], [0.0, 2.94, 19.41], [-5.95, 7.17, 20.8], [1.97, 4.35, 20.93], [-0.02, 2.86, 22.27], [1.98, 5.65, 22.35], [0.02, 0.08, 22.27], [1.96, 4.45, 23.81], [-5.9, 7.33, 23.54], [-0.19, 5.57, 25.33], [-5.93, 8.37, 25.03], [0.11, 2.91, 25.34], [-5.74, 7.0, 26.2], [-1.98, 1.57, 6.78], [-3.96, 5.73, 7.74], [-1.98, 2.7, 8.13], [-3.97, 3.1, 8.03], [-1.98, 1.57, 9.57], [-1.98, 4.51, 9.36], [-3.96, 2.86, 10.93], [-1.97, 5.6, 10.88], [-0.0, 5.79, 10.9], [-1.98, 4.35, 12.3], [-1.98, 1.5, 12.32], [-3.97, 5.68, 13.73], [-1.98, 2.76, 13.73], [-3.97, 2.94, 13.73], [-1.98, 1.5, 15.14], [-1.98, 4.35, 15.16], [0.0, 8.53, 16.57], [-1.98, 5.61, 16.57], [0.0, 5.79, 16.57], [-1.98, 4.35, 17.98], [-1.98, 1.5, 18.0], [-3.97, 5.68, 19.41], [-1.98, 2.76, 19.41], [-3.97, 2.94, 19.41], [-1.98, 1.5, 20.81], [-1.97, 4.34, 20.85], [0.03, 8.53, 22.23], [-1.97, 5.57, 22.25], [-0.02, 5.84, 22.29], [-1.95, 4.4, 23.7], [-1.91, 1.56, 23.63], [-3.84, 5.63, 25.2], [-2.12, 2.68, 25.24], [-4.01, 3.0, 24.99], [1.77, 6.91, 26.31], [-0.63, 5.45, 49.2], [-2.94, 4.97, 49.21], [-2.94, 4.97, 46.9], [-0.63, 5.45, 46.89], [-0.63, 5.45, 44.59], [-2.94, 4.97, 44.59], [-2.94, 4.97, 42.26], [-0.63, 5.45, 42.26], [-0.63, 5.45, 39.93], [-2.94, 4.97, 39.93], [-2.94, 4.97, 37.59], [-0.63, 5.45, 37.59], [-0.63, 5.45, 35.26], [-2.94, 4.97, 35.26], [-2.94, 4.97, 32.93], [-0.63, 5.45, 32.93], [-0.6, 5.45, 30.62], [-2.94, 4.87, 30.56], [-2.84, 5.16, 28.28], [-0.44, 5.6, 28.41], [2.02, 3.55, 49.2], [-0.3, 3.07, 49.21], [-0.3, 3.07, 46.9], [2.01, 3.55, 46.89], [2.01, 3.55, 44.59], [-0.3, 3.07, 44.59], [-0.3, 3.07, 42.26], [2.01, 3.55, 42.26], [2.01, 3.55, 39.93], [-0.3, 3.07, 39.93], [-0.3, 3.07, 37.59], [2.01, 3.55, 37.59], [2.01, 3.55, 35.26], [-0.3, 3.07, 35.26], [-0.3, 3.07, 32.93], [2.01, 3.55, 32.93], [2.0, 3.54, 30.57], [-0.33, 3.11, 30.53], [-0.17, 3.16, 28.03], [2.08, 3.63, 28.23], [-3.27, 7.35, 49.2], [-5.59, 6.87, 49.21], [-5.59, 6.87, 46.9], [-3.27, 7.35, 46.89], [-3.27, 7.35, 44.59], [-5.59, 6.88, 44.59], [-5.59, 6.88, 42.26], [-3.27, 7.35, 42.26], [-3.27, 7.35, 39.93], [-5.59, 6.88, 39.93], [-5.59, 6.88, 37.59], [-3.27, 7.35, 37.59], [-3.27, 7.35, 35.26], [-5.59, 6.88, 35.26], [-5.59, 6.88, 32.93], [-3.27, 7.35, 32.93], [-3.3, 7.35, 30.71], [-5.63, 6.86, 30.66], [-5.64, 6.79, 28.35], [-3.42, 7.27, 28.56], [-2.61, 2.6, 49.2], [-0.96, 7.83, 49.21], [-0.96, 7.83, 46.9], [-2.61, 2.6, 46.89], [-2.61, 2.6, 44.59], [-0.96, 7.83, 44.59], [-0.96, 7.83, 42.26], [-2.61, 2.6, 42.26], [-2.61, 2.6, 39.93], [-0.96, 7.83, 39.93], [-0.96, 7.83, 37.59], [-2.61, 2.6, 37.59], [-2.61, 2.6, 35.26], [-0.96, 7.83, 35.26], [-0.96, 7.83, 32.93], [-2.61, 2.6, 32.93], [-2.58, 2.6, 30.66], [-0.88, 7.86, 30.62], [-1.08, 7.78, 28.31], [-2.01, 3.91, 26.75], [0.03, 0.7, 49.2], [1.68, 5.92, 49.21], [1.68, 5.92, 46.9], [0.03, 0.7, 46.89], [0.03, 0.7, 44.59], [1.68, 5.92, 44.59], [1.68, 5.92, 42.26], [0.03, 0.7, 42.26], [0.03, 0.7, 39.93], [1.68, 5.92, 39.93], [1.68, 5.92, 37.59], [0.03, 0.7, 37.59], [0.03, 0.7, 35.26], [1.68, 5.92, 35.26], [1.68, 5.92, 32.93], [0.03, 0.7, 32.93], [0.03, 0.72, 30.6], [1.71, 6.01, 30.64], [1.79, 5.89, 28.29], [-0.02, 0.85, 28.35], [-5.25, 4.5, 49.2], [-3.61, 9.73, 49.21], [-3.6, 9.73, 46.9], [-5.26, 4.5, 46.89], [-5.26, 4.5, 44.59], [-3.6, 9.73, 44.59], [-3.6, 9.73, 42.26], [-5.26, 4.5, 42.26], [-5.26, 4.5, 39.93], [-3.6, 9.73, 39.93], [-3.6, 9.73, 37.59], [-5.26, 4.5, 37.59], [-5.26, 4.5, 35.26], [-3.6, 9.73, 35.26], [-3.6, 9.73, 32.93], [-5.26, 4.5, 32.93], [-5.27, 4.49, 30.58], [-3.64, 9.73, 30.63], [-3.62, 9.59, 28.29], [-5.35, 4.33, 28.27]], "largest_force_eV_per_A": 0.049}, "notes_on_the_results": {"warnings": ["KNbO₃'s bare levels, and so the dipole, are those of its partly filled plane, and may be far from a real surface's. So may the line-up, where the crystals hardly bond.", "r²SCAN all but closes CdO's gap, so its edges are less sure.", "The joined cell has rearranged, moving an atom of O in CdO by 2.1 Å, and another search could end elsewhere.", "The crystals have begun to react or mix, and the values include that. These atoms have lost at least half of their shortest bonds to their own crystal, and are bonded to the other: 1 O of CdO (from Cd to Nb)."]}, "run_times": ["structure search with the learned potential PET-MAD and D3 (225 atoms): 964 s on 16 vCPUs (AMD EPYC).", "r²SCAN+rVV10 potentials and edges of a bulk crystal in our DFT code, 2 runs (2 to 5 atoms): 6 to 8 s each on 16 vCPUs (AMD EPYC, Intel Xeon).", "HSE06 band edges of a bulk crystal in our DFT code, 2 runs (2 to 5 atoms): 5 to 6 s each on 16 vCPUs (AMD EPYC).", "r²SCAN+rVV10 relaxation of a slab in our DFT code, 3 runs (105 to 225 atoms): 95 to 670 s each on 16 vCPUs (AMD EPYC, Intel Xeon).", "r²SCAN+rVV10 single point of a slab in our DFT code, 3 runs (105 to 225 atoms): 59 to 243 s each on 16 vCPUs (AMD EPYC, Intel Xeon)."]}